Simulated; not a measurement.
{"property": "segregation of a dopant, solute or vacancy to a planar fault", "host": "AlN", "host_structure": "zinc-blende", "fault": "intrinsic stacking fault on (1 1 1)", "guest": "Sn on a site of N, at a charge of −1", "series": ["Guests on sites of N at the intrinsic stacking fault on (1 1 1) in zinc-blende AlN"], "definition": "A segregation energy is that of the cell with the guest at a site, less that with it at the reference, 12.9 Å from the fault's middle. A negative one means that the fault binds the guest. The cell has a uniform background of opposite charge, and no free carriers. The record is for this charge alone, which needn't be the stable one. The fault is polar: in r²SCAN an electron's potential energy steps by +0.516 eV across it, as the height rises towards the cation face. So a negative guest lies 0.516 eV higher anywhere above the fault, until free carriers screen the step. Its energies are shifted to count from the crystal on the other side, with the repeated cell's own field taken out. Every method takes r²SCAN's step, so they agree more than they otherwise would. ", "method": "r²SCAN in VASP 6.6.1, with plane waves and PAW, in a fixed periodic cell of 264 sites, in which the faults lie 28 Å apart and the guest 10.7 Å from its images. The learned potential PET-MAD, which knows no charge, relaxed 24 starts, with the guest or its neighbours pushed off each site. r²SCAN relaxed every atom, from each ideal site and from a form off it, shaken and without symmetry. It took the PAW files N, Al and Sn_d, and our own optimiser moved the atoms. Any Bader charges are critic2's, on VASP's grid, and any moments are within the PAW spheres. The plane waves had a cutoff of 500 eV, with Gaussian smearing of 0.01 eV, and energies are taken to zero width. The k-mesh was 2×2×1, shifted off Γ. Each final structure was run with and without spin, unless it had closed shells and a gap of over 0.4 eV, and the lower state kept. HSE06 and PBEsol repeated the main sites as single points on r²SCAN's structures, at 500 and 500 eV. The structures were scaled by 1.002 for PBEsol, which brings the pure host to that functional's own volume. HSE06 began from r²SCAN's spin, at the one k-point (¼, ¼, ¼) and with a coarser grid for the orbitals, and its energies add r²SCAN's change from those to its own mesh and grid. There is no spin–orbit coupling, and no vibration or temperature. Neighbours are listed out to 2.31 Å, or to 1.22 times the nearest one's distance if that is more. The clean fault's and the perfect crystal's values are from smaller cells, with their own meshes and cutoffs. VASP's warning BRMIX is harmless where it comes from starting a charged cell with neutral atoms' densities.", "known_errors": "No segregation energy has been checked against a measurement. Wider or longer cells moved ten guests' energies by 0.003 eV (3%) on average, and at most by 0.019. A search with about three times the starts, and harder shakes, changed one of 32 cases drawn at random by over 0.01 eV: an interstitial H, by 0.08. None of those guests had a lone pair. Any checks and tests that are quoted were made in another program, our DFT code, on like cells. On 33 cases in semiconductors, the two programs' segregation energies differed on average by 0.005 eV (2%) in r²SCAN and 0.004 (2%) in HSE06, and at most by 0.04 of 1.5 eV.", "segregation_energy_on_the_site_nearest_the_fault's_middle_eV": {"r2SCAN": 0.602, "HSE06": 0.62, "PBEsol": 0.592}, "agreement": "The methods agree on the sign. They span 0.028, or 5% of their mean size.", "lowest_site_near_the_fault": {"height_ang": -2.82, "segregation_energy_eV": {"r2SCAN": 0.144, "HSE06": 0.16, "PBEsol": 0.171}}, "sites": [{"height_ang": -0.31, "segregation_energy_eV": {"r2SCAN": 0.602, "HSE06": 0.62, "PBEsol": 0.592}, "r2SCAN": {"without_the_guest": {"stacking": "hexagonal", "neighbours_ang": "4 Al at 1.886"}, "neighbours_ang": "4 Al at 2.315", "move_off_the_site_ang": 0.02, "bader_charge_e": -2.6, "gap_on_a_mesh_that_misses_the_band_edges_eV": 1.2}}, {"height_ang": 2.19, "segregation_energy_eV": {"r2SCAN": 0.621, "HSE06": 0.615, "PBEsol": 0.589}, "r2SCAN": {"without_the_guest": {"stacking": "hexagonal", "neighbours_ang": "4 Al at 1.887"}, "neighbours_ang": "3 Al at 2.314, 1 Al at 2.342", "move_off_the_site_ang": 0.02, "bader_charge_e": -2.5, "gap_on_a_mesh_that_misses_the_band_edges_eV": 1.0}}, {"height_ang": -2.82, "segregation_energy_eV": {"r2SCAN": 0.144, "HSE06": 0.16, "PBEsol": 0.171}, "r2SCAN": {"without_the_guest": {"stacking": "cubic", "neighbours_ang": "4 Al at 1.891"}, "neighbours_ang": "1 Al at 2.308, 3 Al at 2.317", "move_off_the_site_ang": 0.03, "bader_charge_e": -2.6, "gap_on_a_mesh_that_misses_the_band_edges_eV": 1.39}}, {"height_ang": 4.71, "segregation_energy_eV": {"r2SCAN": 0.435}, "r2SCAN": {"without_the_guest": {"stacking": "cubic", "neighbours_ang": "3 Al at 1.890, 1 Al at 1.895"}, "neighbours_ang": "3 Al at 2.316, 1 Al at 2.337", "move_off_the_site_ang": 0.06, "bader_charge_e": -2.5, "gap_on_a_mesh_that_misses_the_band_edges_eV": 0.95}}, {"height_ang": 12.27, "segregation_energy_eV": {"r2SCAN": 0.526}, "r2SCAN": {"without_the_guest": {"stacking": "cubic", "neighbours_ang": "4 Al at 1.891"}, "neighbours_ang": "3 Al at 2.310, 1 Al at 2.322", "move_off_the_site_ang": 0.01, "bader_charge_e": -2.5, "gap_on_a_mesh_that_misses_the_band_edges_eV": 1.24}}, {"height_ang": -12.9, "role": "the reference", "stands_at_eV": 0.0, "r2SCAN": {"without_the_guest": {"stacking": "cubic", "neighbours_ang": "4 Al at 1.891"}, "neighbours_ang": "3 Al at 2.310, 1 Al at 2.322", "move_off_the_site_ang": 0.0, "bader_charge_e": -2.5, "gap_on_a_mesh_that_misses_the_band_edges_eV": 1.31}}], "clean_fault_r2SCAN": {"energy_mJ_per_m2": -166, "expansion_along_the_normal_ang": -0.045, "volume_for_each_site_ang3": 10.4}, "perfect_crystal_r2SCAN": {"space_group": "F-43m (216)", "unstrained_cell_to_which_the_indices_refer": {"a_ang": 4.368, "b_ang": 4.368, "c_ang": 4.368, "alpha": 90.0, "beta": 90.0, "gamma": 90.0}, "bulk_modulus_at_fixed_shape_and_sites_GPa": 212, "unstrained_gap_on_its_own_denser_mesh_eV": 3.94}, "structures_r2SCAN": {"about": "The atoms are those nearest the guest, in Å from it, with z along the fault's normal.", "cell_ang": [[9.265, -5.349, 0.0], [0.0, 10.698, 0.0], [0.0, 0.0, 27.693]], "at_a_height_of_-0.31_ang": ["Sn 0.000 0.000 0.000", "Al 0.000 0.000 -2.315", "Al 1.882 1.086 0.800", "Al -1.882 1.086 0.800", "Al 0.000 -2.173 0.800", "Al 0.000 0.000 3.004", "N 1.654 2.785 0.030", "N 3.239 0.040 0.030", "N -3.239 0.040 0.030", "N -1.654 2.785 0.030", "N -1.585 -2.825 0.030", "N 1.585 -2.825 0.029", "N 1.618 0.934 -2.677", "N 0.000 -1.868 -2.677", "N -1.618 0.934 -2.677", "N 1.647 0.951 2.662", "N -1.647 0.951 2.661", "N 0.000 -1.902 2.662"], "at_the_reference": ["Sn 0.000 0.000 0.000", "Al -1.883 -1.087 0.779", "Al 0.000 2.175 0.780", "Al 1.884 -1.088 0.780", "Al 0.000 0.000 -2.322", "N 1.601 2.819 0.004", "N 3.242 -0.023 0.004", "N -1.641 -2.796 0.004", "N 1.641 -2.796 0.004", "N -3.242 -0.023 0.004", "N -1.601 2.819 0.004", "N 1.618 0.934 -2.680", "N 0.000 -1.868 -2.681", "N -1.617 0.934 -2.680", "N -1.640 -0.947 2.671", "N 1.639 -0.947 2.672", "N 0.000 1.893 2.672"]}, "run_times": ["r²SCAN relaxation of the perfect crystal, in VASP (2 atoms): 113 s on 16 vCPUs (Intel Xeon).", "r²SCAN relaxation of a fault, with single points of it and of the perfect crystal, in VASP, 2 runs (22 to 40 atoms): 637 to 1,898 s each on 32 vCPUs (AMD EPYC, Intel Xeon).", "a search of a guest's sites and forms on the learned potential PET-MAD (264 atoms): 382 s on 16 vCPUs (AMD EPYC).", "r²SCAN runs of the wide cell without a guest, in VASP, 2 runs (264 atoms): 780 to 8,122 s each on 32 vCPUs (AMD EPYC, Intel Xeon).", "r²SCAN relaxation and single point of a guest at one site, in VASP, 12 runs (264 atoms): 4,542 to 10,340 s each on 32 vCPUs (AMD EPYC, Intel Xeon).", "HSE06 single points on r²SCAN's structures, in VASP, 4 runs (264 atoms): 3,202 to 6,271 s each on 32 vCPUs (AMD EPYC).", "PBEsol search for the perfect crystal's volume, in VASP (2 atoms): 26 s on 16 vCPUs (AMD EPYC).", "PBEsol single points on r²SCAN's structures, in VASP, 4 runs (264 atoms): 446 to 515 s each on 32 vCPUs (AMD EPYC, Intel Xeon)."]}